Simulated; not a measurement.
{"formula": "K3Rh2Cl9", "space_group": "P6_3/mmc", "property": "effective masses", "method": {"name": "r²SCAN+rVV10 without spin–orbit coupling or phonons, as the bare bands' conductivity masses, averaged over each edge's carriers at 300 K", "program": "The DFT code and BoltzTraP2 26.3.1"}, "notes": ["A carrier's mass is the harmonic mean over directions.", "The distance to the next band is the least at one k-point, among the states within 0.1 eV of the edge.", "The remaining notes are on the crystal's structure and ground state.", "In our tests on compounds of Rh, Ir, Pd, Pt or Au with oxygen or a halogen, the gap in r²SCAN+rVV10 was typically 30 to 50% narrower than HSE06's, which may itself be too wide."], "caution": "Some of these results are doubtful; see the notes after them.", "structure": {"cell": {"a": 6.757, "c": 17.454}, "sites": [["K", "2b", 0, 0, 0.25], ["K", "4f", "1/3", "2/3", 0.0635], ["Rh", "4f", "1/3", "2/3", 0.6629], ["Cl", "6h", 0.5075, 0.015, 0.25], ["Cl", "12k", 0.1714, 0.3428, 0.5884]], "relaxed_in": "r²SCAN+rVV10", "starting_structure": "a guess, made by putting other elements into another crystal's structure, and relaxing or resizing it with learned potentials"}, "values": {"electron_mass_mₑ": 1.5, "electron_masses_by_direction_mₑ": {"in the ab plane": 1.6, "along c": 1.2}, "electron_density_of_states_mass_mₑ": 3.0, "effective_density_of_conduction_states_at_300_K_per_cm3": 1.3e+20, "conduction_bottom_at": "M", "distance_to_the_next_conduction_band_eV": 0.0, "hole_mass_mₑ": 6.8, "hole_masses_by_direction_mₑ": {"in the ab plane": 7.6, "along c": 5.7}, "hole_density_of_states_mass_mₑ": 13, "effective_density_of_valence_states_at_300_K_per_cm3": 1.2e+21, "valence_top_at": "M", "distance_to_the_next_valence_band_eV": 0.0}, "ground_state": {"method": "r²SCAN+rVV10", "program": "dft", "energy_above_hull_meV_per_atom": 2, "magnetic_order": "none"}, "notes_on_the_results": {"notes": ["The gap of these bands, 1.61 eV, is well under HSE06's with spin–orbit coupling, 2.88, but HSE06 can overstate the gaps of such compounds, so either may be the nearer.", "The remaining notes are on the crystal's structure and ground state.", "The crystal's relaxation began in space group P6_3/m with 28 atoms in the primitive cell, and ended within 0.03 Å of the higher symmetry of space group P6_3/mmc."], "on_the_method": {"known_error": "We have no test on bands as narrow as its holes', whose masses depend strongly on the functional, and whose real carriers often hop as small polarons."}}, "run_times": {"this_property": ["r²SCAN+rVV10 single point with band energies, 7 runs (28 atoms, 32 k-points): from 12 s (bands at 1 k-point) to 87 s (bands at 320 k-points) on 16 vCPUs (Intel Xeon), summing to 5.8 min.", "BoltzTraP2, band interpolation and Boltzmann transport (28 atoms, 14 bands, 416 irreducible k-points): 22 s on 4 vCPUs (AMD EPYC).", "Together these used 94 vCPU-minutes."]}}